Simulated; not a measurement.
{"material": "amorphous Si₄₉Al₂₇Sc₁₅Ti₉ oxide", "family": "silicate, aluminate and oxynitride glasses", "design": {"Al": 27, "Mg": 0, "Sr": 0, "La": 0, "Y": 0, "Sc": 15, "Ta": 0, "Ti": 9, "nitrogen": 0}, "nominal_atomic_percent": {"Si": 17.56, "Al": 9.68, "Sc": 5.38, "Ti": 3.23, "O": 64.16}, "method": "One small cell of this glass, which a learned potential quenched from the melt. r²SCAN in the DFT code relaxed the atoms without spin, in a cell whose volume the potential had set, and HSE06 was run on the result. A gap lies between a cell's highest filled and lowest empty levels at Γ, so tail and defect states count. The formation energy is from the elements' crystals and O₂ and N₂ molecules, with no correction. The quench is many orders of magnitude faster than any real melt's, and the glass has no hydrogen or pores, so a deposited film may be denser or lighter. This composition may crystallise or unmix when it is really melted.", "check_against_measurements": "None of these values has been checked against measurements.", "atoms_in_the_cell": {"Al": 8, "O": 50, "Sc": 4, "Si": 14, "Ti": 2}, "shows_crystalline_order": false, "formation_energy_ev_per_atom": -3.079, "r2scan_gap_ev": 3.424, "hse06_gap_ev": 4.78, "relaxation": {"converged": true, "steps": 6, "energy_change_ev": -0.132, "largest_force_left_ev_per_angstrom": 0.057}, "structure_from_the_learned_potential": {"cubic_cell_side_angstrom": 10.244, "positions_angstrom": {"Al": [[6.407, 0.516, 0.332], [8.492, 7.174, 2.937], [8.826, 3.812, 9.183], [7.756, 1.202, 8.004], [10.177, 6.148, 10.198], [4.739, 3.559, 5.18], [0.573, 10.107, 5.266], [5.646, 7.869, 1.003]], "O": [[8.122, 7.795, 4.54], [3.867, 5.195, 5.004], [9.765, 7.644, 9.462], [0.285, 0.251, 0.978], [0.952, 3.476, 6.903], [3.474, 4.205, 2.629], [4.615, 3.966, 8.887], [10.033, 1.266, 5.836], [9.067, 0.254, 8.906], [6.338, 0.001, 4.32], [7.066, 6.855, 1.856], [3.921, 2.548, 0.699], [7.982, 0.412, 1.052], [9.331, 3.713, 5.128], [2.249, 0.015, 5.864], [4.631, 0.285, 6.271], [3.533, 1.336, 8.624], [8.633, 5.298, 0.359], [3.949, 7.127, 0.799], [2.196, 3.555, 9.239], [5.616, 8.208, 6.118], [5.589, 3.085, 3.753], [10.067, 8.759, 6.184], [9.335, 2.503, 10.223], [9.211, 5.607, 3.239], [7.247, 4.414, 8.716], [5.42, 5.903, 7.544], [5.613, 1.122, 1.868], [5.832, 3.529, 6.525], [1.923, 8.674, 1.637], [3.398, 2.46, 5.367], [6.009, 9.098, 9.957], [2.694, 6.668, 3.107], [6.132, 6.533, 9.915], [8.77, 2.664, 7.584], [8.175, 7.643, 7.31], [4.019, 7.896, 8.16], [5.271, 8.844, 2.366], [9.87, 6.189, 5.747], [0.056, 4.899, 8.859], [7.169, 10.212, 6.897], [1.35, 9.328, 8.352], [6.574, 1.561, 9.196], [9.618, 8.113, 2.009], [2.479, 5.658, 7.735], [1.316, 4.761, 4.222], [3.844, 0.4, 3.721], [1.576, 6.219, 0.605], [6.205, 4.36, 1.24], [0.561, 9.883, 3.58]], "Sc": [[3.17, 9.834, 7.864], [6.331, 7.882, 8.204], [4.092, 6.788, 6.362], [3.853, 6.108, 9.237]], "Si": [[2.487, 7.18, 1.57], [1.454, 4.426, 8.1], [9.253, 0.928, 0.248], [6.044, 9.77, 5.832], [5.294, 0.029, 3.046], [0.473, 9.302, 2.096], [5.896, 4.33, 7.891], [9.851, 2.759, 6.323], [3.48, 0.883, 5.22], [9.985, 5.077, 4.53], [7.068, 5.613, 0.718], [2.791, 5.156, 3.713], [8.961, 7.544, 5.875], [3.591, 2.72, 9.4]], "Ti": [[9.909, 8.887, 8.239], [5.001, 3.214, 2.064]]}}, "structure_relaxed_by_dft": {"cubic_cell_side_angstrom": 10.244, "positions_angstrom": {"Al": [[6.417, 0.518, 0.321], [8.503, 7.197, 2.944], [8.816, 3.799, 9.179], [7.766, 1.187, 7.994], [10.173, 6.161, 10.198], [4.688, 3.518, 5.185], [0.568, 10.103, 5.263], [5.646, 7.874, 0.996]], "O": [[8.165, 7.833, 4.548], [3.861, 5.194, 5.008], [9.78, 7.67, 9.464], [0.292, 0.261, 0.977], [0.954, 3.479, 6.904], [3.493, 4.235, 2.604], [4.596, 4.0, 8.902], [10.043, 1.265, 5.851], [9.068, 0.24, 8.916], [6.332, 10.232, 4.309], [7.073, 6.871, 1.848], [3.912, 2.543, 0.704], [7.979, 0.383, 1.055], [9.334, 3.715, 5.119], [2.255, 10.216, 5.869], [4.636, 0.273, 6.269], [3.526, 1.38, 8.607], [8.627, 5.299, 0.357], [3.944, 7.124, 0.788], [2.176, 3.572, 9.253], [5.643, 8.191, 6.107], [5.536, 3.037, 3.759], [10.084, 8.761, 6.223], [9.312, 2.499, 10.222], [9.225, 5.631, 3.244], [7.236, 4.392, 8.697], [5.418, 5.892, 7.537], [5.605, 1.115, 1.852], [5.77, 3.497, 6.541], [1.938, 8.691, 1.632], [3.348, 2.422, 5.378], [6.025, 9.087, 9.943], [2.69, 6.678, 3.101], [6.116, 6.526, 9.92], [8.766, 2.663, 7.573], [8.173, 7.615, 7.315], [4.011, 7.896, 8.129], [5.278, 8.833, 2.376], [9.883, 6.196, 5.739], [0.044, 4.919, 8.843], [7.169, 10.192, 6.889], [1.38, 9.345, 8.4], [6.577, 1.539, 9.174], [9.645, 8.108, 2.005], [2.469, 5.666, 7.731], [1.326, 4.772, 4.217], [3.844, 0.377, 3.723], [1.572, 6.232, 0.607], [6.217, 4.364, 1.259], [0.568, 9.869, 3.583]], "Sc": [[3.16, 9.886, 7.887], [6.369, 7.863, 8.208], [4.143, 6.796, 6.354], [3.839, 6.127, 9.231]], "Si": [[2.488, 7.197, 1.566], [1.446, 4.433, 8.097], [9.247, 0.923, 0.271], [6.046, 9.765, 5.82], [5.29, 0.031, 3.032], [0.485, 9.313, 2.084], [5.875, 4.307, 7.897], [9.85, 2.76, 6.318], [3.475, 0.853, 5.218], [9.992, 5.079, 4.525], [7.067, 5.621, 0.731], [2.798, 5.163, 3.698], [8.982, 7.55, 5.888], [3.57, 2.748, 9.426]], "Ti": [[9.943, 8.913, 8.256], [4.998, 3.217, 2.07]]}}, "run_times": ["a learned potential's quench at 7 K/ps in LAMMPS, 4 melts to a run, 4 runs (399 atoms): 4,078 to 4,171 s each on 4 vCPUs (AMD EPYC).", "a learned potential's quench of 6 small cells in LAMMPS (81 atoms): 229 s on 4 vCPUs (AMD EPYC).", "r²SCAN relaxation, 6 runs (78 to 81 atoms): 36 to 77 s each on 16 vCPUs (AMD EPYC).", "r²SCAN single point, 6 runs (78 to 81 atoms): 7 to 11 s each on 16 vCPUs (AMD EPYC).", "HSE06 single point, 6 runs (78 to 81 atoms): 12 to 21 s each on 16 vCPUs (AMD EPYC)."]}